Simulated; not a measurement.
{"series": "Diffusion of Ti in place of Si, with one Si vacancy, along grain boundaries of MoSi2 (C11b)", "what_changes": "the boundary", "about": "These values are gathered from the members' own records, and the series may have further members that aren't given here. A pair of members is compared in the methods that have both. The methods disagree on it if two put it in opposite orders, each by more than any stated margin, and it's otherwise too close to tell if one is within that margin. Signs are counted likewise. A percentage is null where the mean size is within the margin. Agreement between methods doesn't show that they're right.", "quantities": [{"quantity": "migration barrier in the easiest direction, in eV", "methods_and_checks": ["r²SCAN forms and saddles in the DFT code, from a learned potential's search, with the other methods as single points on those structures, scaled to their own lattices. They're at 0 K, with one defect in a small periodic cell. Each migration barrier counts from the lowest state in its own cell, so a boundary that binds the mover can have a higher one than the crystal and still carry more. A migration barrier leaves out the cost of forming the defect. Antisites weren't sought beside a guest, while one of the host's own defects stands for any small group that was found with that atom less or more. Too few measurements could be compared to pass or fail our migration barriers in conducting compounds. The mean error of r²SCAN was 1.56 eV for 3 loosely measured activation energies of guests in films of TiN (205% of their size, with all of ours too high). Such measurements disagree widely, and a film may have open gaps between its grains."], "members": [{"member": "(211) twin boundary", "r²SCAN": 2.9, "PBEsol": 2.98, "RPBE": 2.74}, {"member": "(112)[1-10] symmetric tilt boundary", "r²SCAN": 2.57, "PBEsol": 2.69, "RPBE": 2.39}, {"member": "(114)[1-10] symmetric tilt boundary", "note": "For Ti in place of Si, with one Si vacancy, at the boundary: in this narrow cell it can travel through its periodic image, by a closed row of displaced atoms or by leaving a part of itself behind, which is no lone defect's route. Such forms, and the hops whose proposed paths do so, were set aside. ", "r²SCAN": 2.71, "PBEsol": 2.58, "RPBE": 2.46}], "agreement": {"margin": 0.05, "all methods": {"on_each_member's_sign": {"agree": 3, "disagree": 0}, "on_each_pair's_order": {"agree": 2, "disagree": 1}}, "PBEsol against r²SCAN": {"on_each_member's_sign": {"agree": 3, "disagree": 0}, "on_each_pair's_order": {"agree": 2, "disagree": 1}, "mean_difference": 0.0233, "mean_absolute_difference_as_percent_of_the_mean_size": 4.0, "mean_absolute_difference_in_changes_between_members_as_percent_of_their_mean_size": 75.8}, "RPBE against r²SCAN": {"on_each_member's_sign": {"agree": 3, "disagree": 0}, "on_each_pair's_order": {"agree": 3, "disagree": 0}, "mean_difference": -0.197, "mean_absolute_difference_as_percent_of_the_mean_size": 7.2, "mean_absolute_difference_in_changes_between_members_as_percent_of_their_mean_size": 27.3}}}, {"quantity": "segregation energy of the lowest state, in eV (negative where it's bound)", "methods_and_checks": [{"for": ["(211) twin boundary", "(114)[1-10] symmetric tilt boundary"], "about": "r²SCAN forms and saddles in the DFT code, from a learned potential's search, with the other methods as single points on those structures, scaled to their own lattices. They're at 0 K, with one defect in a small periodic cell. Each migration barrier counts from the lowest state in its own cell, so a boundary that binds the mover can have a higher one than the crystal and still carry more. A migration barrier leaves out the cost of forming the defect. Antisites weren't sought beside a guest, while one of the host's own defects stands for any small group that was found with that atom less or more. Too few measurements could be compared to pass or fail our migration barriers in conducting compounds. The mean error of r²SCAN was 1.56 eV for 3 loosely measured activation energies of guests in films of TiN (205% of their size, with all of ours too high). Such measurements disagree widely, and a film may have open gaps between its grains. The perfect crystal's energy, from which a segregation energy counts, is corrected to a cell of 432 sites, by a method's own change there, or else by that of r²SCAN (or RPBE, for RPBE+D4). In MoSi2 and WSi2 a defect's energy can converge slowly with the cell's size. So a weak binding's sign may differ at a lower coverage. "}, {"for": ["(112)[1-10] symmetric tilt boundary"], "about": "r²SCAN forms and saddles in the DFT code, from a learned potential's search, with the other methods as single points on those structures, scaled to their own lattices. They're at 0 K, with one defect in a small periodic cell. Each migration barrier counts from the lowest state in its own cell, so a boundary that binds the mover can have a higher one than the crystal and still carry more. A migration barrier leaves out the cost of forming the defect. Antisites weren't sought beside a guest, while one of the host's own defects stands for any small group that was found with that atom less or more. Too few measurements could be compared to pass or fail our migration barriers in conducting compounds. The mean error of r²SCAN was 1.56 eV for 3 loosely measured activation energies of guests in films of TiN (205% of their size, with all of ours too high). Such measurements disagree widely, and a film may have open gaps between its grains. In MoSi2 and WSi2 a defect's energy can converge slowly with the cell's size. So a weak binding's sign may differ at a lower coverage. For Si sites at this twin the two cells' errors mostly cancel, so the perfect crystal's usual cell is kept. "}], "members": [{"member": "(211) twin boundary", "r²SCAN": -2.14, "PBEsol": -2.1, "RPBE": -1.92}, {"member": "(112)[1-10] symmetric tilt boundary", "r²SCAN": -2.48, "PBEsol": -2.67, "RPBE": -2.37}, {"member": "(114)[1-10] symmetric tilt boundary", "note": "For Ti in place of Si, with one Si vacancy, at the boundary: in this narrow cell it can travel through its periodic image, by a closed row of displaced atoms or by leaving a part of itself behind, which is no lone defect's route. Such forms, and the hops whose proposed paths do so, were set aside. ", "r²SCAN": -3.3, "PBEsol": -3.34, "RPBE": -3.05}], "agreement": {"margin": 0.05, "all methods": {"on_each_member's_sign": {"agree": 3, "disagree": 0}, "on_each_pair's_order": {"agree": 3, "disagree": 0}}, "PBEsol against r²SCAN": {"on_each_member's_sign": {"agree": 3, "disagree": 0}, "on_each_pair's_order": {"agree": 3, "disagree": 0}, "mean_difference": -0.0633, "mean_absolute_difference_as_percent_of_the_mean_size": 3.4, "mean_absolute_difference_in_changes_between_members_as_percent_of_their_mean_size": 19.8}, "RPBE against r²SCAN": {"on_each_member's_sign": {"agree": 3, "disagree": 0}, "on_each_pair's_order": {"agree": 3, "disagree": 0}, "mean_difference": 0.193, "mean_absolute_difference_as_percent_of_the_mean_size": 7.3, "mean_absolute_difference_in_changes_between_members_as_percent_of_their_mean_size": 12.1}}}, {"quantity": "migration barrier in the easiest direction less the perfect crystal's, in eV", "methods_and_checks": ["r²SCAN forms and saddles in the DFT code, from a learned potential's search, with the other methods as single points on those structures, scaled to their own lattices. They're at 0 K, with one defect in a small periodic cell. Each migration barrier counts from the lowest state in its own cell, so a boundary that binds the mover can have a higher one than the crystal and still carry more. A migration barrier leaves out the cost of forming the defect. Antisites weren't sought beside a guest, while one of the host's own defects stands for any small group that was found with that atom less or more. Too few measurements could be compared to pass or fail our migration barriers in conducting compounds. The mean error of r²SCAN was 1.56 eV for 3 loosely measured activation energies of guests in films of TiN (205% of their size, with all of ours too high). Such measurements disagree widely, and a film may have open gaps between its grains."], "members": [{"member": "(211) twin boundary", "r²SCAN": 1.79, "PBEsol": 1.86, "RPBE": 1.69}, {"member": "(112)[1-10] symmetric tilt boundary", "r²SCAN": 1.46, "PBEsol": 1.57, "RPBE": 1.35}, {"member": "(114)[1-10] symmetric tilt boundary", "note": "For Ti in place of Si, with one Si vacancy, at the boundary: in this narrow cell it can travel through its periodic image, by a closed row of displaced atoms or by leaving a part of itself behind, which is no lone defect's route. Such forms, and the hops whose proposed paths do so, were set aside. ", "r²SCAN": 1.6, "PBEsol": 1.46, "RPBE": 1.42}], "agreement": {"margin": 0.05, "all methods": {"on_each_member's_sign": {"agree": 3, "disagree": 0}, "on_each_pair's_order": {"agree": 2, "disagree": 1}}, "PBEsol against r²SCAN": {"on_each_member's_sign": {"agree": 3, "disagree": 0}, "on_each_pair's_order": {"agree": 2, "disagree": 1}, "mean_difference": 0.0133, "mean_absolute_difference_as_percent_of_the_mean_size": 6.6, "mean_absolute_difference_in_changes_between_members_as_percent_of_their_mean_size": 75.8}, "RPBE against r²SCAN": {"on_each_member's_sign": {"agree": 3, "disagree": 0}, "on_each_pair's_order": {"agree": 3, "disagree": 0}, "mean_difference": -0.13, "mean_absolute_difference_as_percent_of_the_mean_size": 8.0, "mean_absolute_difference_in_changes_between_members_as_percent_of_their_mean_size": 24.2}}}, {"quantity": "activation energy of that mover's dilute flux in the easiest direction less the perfect crystal's, in eV (with the segregation energy counted)", "methods_and_checks": [{"for": ["(112)[1-10] symmetric tilt boundary"], "about": "r²SCAN forms and saddles in the DFT code, from a learned potential's search, with the other methods as single points on those structures, scaled to their own lattices. They're at 0 K, with one defect in a small periodic cell. Each migration barrier counts from the lowest state in its own cell, so a boundary that binds the mover can have a higher one than the crystal and still carry more. A migration barrier leaves out the cost of forming the defect. Antisites weren't sought beside a guest, while one of the host's own defects stands for any small group that was found with that atom less or more. Too few measurements could be compared to pass or fail our migration barriers in conducting compounds. The mean error of r²SCAN was 1.56 eV for 3 loosely measured activation energies of guests in films of TiN (205% of their size, with all of ours too high). Such measurements disagree widely, and a film may have open gaps between its grains. In MoSi2 and WSi2 a defect's energy can converge slowly with the cell's size. So a weak binding's sign may differ at a lower coverage. For Si sites at this twin the two cells' errors mostly cancel, so the perfect crystal's usual cell is kept. "}, {"for": ["(114)[1-10] symmetric tilt boundary"], "about": "r²SCAN forms and saddles in the DFT code, from a learned potential's search, with the other methods as single points on those structures, scaled to their own lattices. They're at 0 K, with one defect in a small periodic cell. Each migration barrier counts from the lowest state in its own cell, so a boundary that binds the mover can have a higher one than the crystal and still carry more. A migration barrier leaves out the cost of forming the defect. Antisites weren't sought beside a guest, while one of the host's own defects stands for any small group that was found with that atom less or more. Too few measurements could be compared to pass or fail our migration barriers in conducting compounds. The mean error of r²SCAN was 1.56 eV for 3 loosely measured activation energies of guests in films of TiN (205% of their size, with all of ours too high). Such measurements disagree widely, and a film may have open gaps between its grains. The perfect crystal's energy, from which a segregation energy counts, is corrected to a cell of 432 sites, by a method's own change there, or else by that of r²SCAN (or RPBE, for RPBE+D4). In MoSi2 and WSi2 a defect's energy can converge slowly with the cell's size. So a weak binding's sign may differ at a lower coverage. "}], "members": [{"member": "(112)[1-10] symmetric tilt boundary", "r²SCAN": -1.02, "PBEsol": -1.09, "RPBE": -1.02}, {"member": "(114)[1-10] symmetric tilt boundary", "note": "For Ti in place of Si, with one Si vacancy, at the boundary: in this narrow cell it can travel through its periodic image, by a closed row of displaced atoms or by leaving a part of itself behind, which is no lone defect's route. Such forms, and the hops whose proposed paths do so, were set aside. ", "r²SCAN": -1.7, "PBEsol": -1.87, "RPBE": -1.63}], "agreement": {"margin": 0.05, "all methods": {"on_each_member's_sign": {"agree": 2, "disagree": 0}, "on_each_pair's_order": {"agree": 1, "disagree": 0}}, "PBEsol against r²SCAN": {"on_each_member's_sign": {"agree": 2, "disagree": 0}, "on_each_pair's_order": {"agree": 1, "disagree": 0}, "mean_difference": -0.12, "mean_absolute_difference_as_percent_of_the_mean_size": 8.8, "mean_absolute_difference_in_changes_between_members_as_percent_of_their_mean_size": 14.7}, "RPBE against r²SCAN": {"on_each_member's_sign": {"agree": 2, "disagree": 0}, "on_each_pair's_order": {"agree": 1, "disagree": 0}, "mean_difference": 0.035, "mean_absolute_difference_as_percent_of_the_mean_size": 2.6, "mean_absolute_difference_in_changes_between_members_as_percent_of_their_mean_size": 10.3}}}]}